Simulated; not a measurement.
{"property": "nucleation of a metal on a surface: a small cluster", "metal": "Nb", "atoms": 2, "substrate": "bare C54-TiSi₂(001)", "series": ["Nb clusters on bare C54-TiSi₂(001), by the number of atoms", "Clusters of 2 atoms on bare C54-TiSi₂(001), by the metal", "Clusters of 2 Nb atoms, by the substrate"], "slab": "The slab was cut from the bulk crystal, with 4 atomic layers. The lowest 2 are held at the bulk's places. Its cell has 96 atoms. This four-layer slab takes a slight (2×1) distortion, which is calculated and not a measured one. This clean face is only metastable. ", "method": "Plane-wave PAW DFT, with a dipole correction, a 3×3 k-mesh and 0.15 eV of Gaussian smearing, from which the energies are extrapolated to none. r²SCAN+rVV10 (cutoff 450 eV) chose the structures. RPBE (420 eV) and PBEsol (420 eV) relaxed those again wherever they give a value, with no wider search. All are on r²SCAN+rVV10's lattice. In the DFT code each final energy had a search for lower electronic states with collinear spins, which doesn't try every magnetic order. There is no spin–orbit, zero-point or thermal term, and no vibrations were calculated. The free atom is in each method's lowest state, which needn't be the real atom's.", "search": "The learned potentials PET-MAD-S v1.6.0 and PET-OMat-S v1.0.0 (with D3) and a third one relaxed 430 random, grown and altered starts, and any that split or came within 4.3 Å of its periodic image was dropped. r²SCAN+rVV10 at 450 eV on a 2×2 k-mesh shifted off Γ began to relax 8 of their low structures, and went on with 1, of which 1 had the full settings. A potential also chose some of the relaxations' steps, but every structure here ends on DFT's own forces (at most 0.06 eV/Å, or 0.08 in the other relaxed methods).", "definitions": "On the learned potentials most of this metal's clusters break bonds of this surface, so flat and heaped ones aren't compared. The energies are of the lowest structure that was met by relaxing clusters onto the surface, and include any reaction, so the binding against free atoms is only a lower bound. A positive binding is a gain.", "known_errors": "This method missed our own marks against measurements. In r²SCAN+rVV10, dimers' binding on metals had a median error of 47% (0.09 eV; always guessing the measured median gives 34%), too strong in 6 of 14, with the right sign in 10 of 11 changes over 0.1 eV. Lone atoms' binding, nearly all on metals, had a median error of 26% (0.53 eV; always guessing the measured median gives 15%), too strong in 21 of 26, with the right sign in 48 of 62 changes over 0.1 eV. Whether the flat cluster of six is the lower gave the observed wetting in 50 of 59 pairs, and wrongly said 'wets' in 9 and 'does not wet' in 0, while guessing that metals alone are wetted gets 50. No nitride, silica or passivated face was among these. A search of twice the effort from another seed, on 5 random pairs of this sort, ended over 0.1 eV lower for 3 of 10 structures and as much higher for 1 (by at most 0.6 eV, or 4% of that one's binding against free atoms).", "doubts": ["Some of these results are doubtful; see the notes after them."], "energies_eV": {"binding per atom, against lone adatoms": {"r²SCAN+rVV10": -1.92, "RPBE": -1.65, "PBEsol": -1.33}, "energy per atom over the bulk metal": {"r²SCAN+rVV10": -0.01, "RPBE": 0.18, "PBEsol": 0.35}, "binding per atom, against free atoms": {"r²SCAN+rVV10": 6.77, "RPBE": 6.21, "PBEsol": 7.36}}, "agreement_on_the_sign": {"binding per atom, against lone adatoms": "all 3 methods agree"}, "structures_in_r²SCAN+rVV10": {"surface_cell_ang": [[12.55, 0.0], [-1.76, 12.49]], "lowest": {"shape": "a line", "distances_between_neighbours_ang": [3.13], "each_atom's_nearest_in_the_slab_ang": ["Si 2.41, Si 2.60, Si 2.61, Si 2.68, Si 2.72", "Si 2.46, Ti 2.55, Si 2.56, Si 2.64"], "heights_over_the_clean_slab's_highest_atom_but_H_ang": [-0.16, 1.13], "slab_bonds_parted": {"Si–Si": 9, "Si–Ti": 5, "Ti–Ti": 1}, "largest_move_of_a_slab_atom_but_H_ang": 2.04, "bader_charge_e": 1.16, "atoms'_Hirshfeld_moments_muB": [0.0, 0.0], "moment_of_the_cell_muB": 0.0, "work_function_eV": 4.02, "binding_within_the_cluster_lifted_off_and_frozen_eV": 1.29, "binding_of_that_frozen_cluster_to_the_slab_eV": 12.26, "distance_to_its_periodic_image_ang": 10.9, "atoms_from_its_middle_ang": ["Nb 0.89 1.12 -0.64", "Nb -0.89 -1.12 0.64"], "nearest_slab_atoms_ang": ["Si 1.16 2.03 -2.85", "Si 1.15 -1.48 -0.69", "Ti -3.14 -0.97 -0.55", "Si -1.70 1.07 -0.39", "Si -1.94 -3.27 -0.49", "Si 0.91 3.74 -0.08", "Si 3.15 2.62 -0.47", "Ti -0.65 -0.16 -2.62", "Si 2.10 -0.49 -2.69", "Ti 3.49 -0.29 -0.51", "Si -1.44 2.45 -2.67"]}}, "lone_adatom": {"binding_against_the_free_atom_eV": {"r²SCAN+rVV10": 8.69, "RPBE": 7.85, "PBEsol": 8.69}, "in_r²SCAN+rVV10": {"each_atom's_nearest_in_the_slab_ang": ["Si 2.49, Si 2.60, Si 2.64, Si 2.66, Ti 2.73, Si 2.76"], "heights_over_the_clean_slab's_highest_atom_but_H_ang": [-0.14], "slab_bonds_parted": {"Si–Si": 10, "Si–Ti": 5, "Ti–Ti": 1}, "largest_move_of_a_slab_atom_but_H_ang": 1.71, "bader_charge_e": 0.74, "atoms'_Hirshfeld_moments_muB": [0.0], "moment_of_the_cell_muB": 0.0, "work_function_eV": 4.44}}, "free_atom's_unpaired_electrons": {"r²SCAN+rVV10": 5.0, "RPBE": 5.0, "PBEsol": 5.0}, "bulk_metal_cohesive_energy_eV": {"r²SCAN+rVV10": 6.76, "RPBE": 6.39, "PBEsol": 7.7}, "clean_slab_in_r²SCAN+rVV10": {"work_function_eV": 3.84}, "notes_on_the_results": {"doubts": ["Under the lone adatom, a slab atom over 4.5 Å away moved by 1.5 Å, so its energy may include a change of the surface itself.", "Under the lowest cluster, a slab atom over 4.5 Å away moved by 1.7 Å, so its energy may include a change of the surface itself.", "On the learned potentials, bonds of the slab parted under 59% of the clusters of four that were let down on it. Such structures are many, so a lower one may well have been missed, for the lone adatom too.", "The program questioned the state or energy of the free atom in PBEsol (fractionally_occupied_shell)."]}, "run_times": ["relaxations with a learned potential, and not DFT, 3 runs (97 to 98 atoms): 9 to 18 s each on one shared H100.", "search for a cluster's structures on the learned potential PET-MAD-S v1.6.0, 2 runs (97 to 98 atoms): 622 to 716 s each on 8 vCPUs (AMD EPYC, Intel Xeon).", "search for a cluster's structures on the learned potential PET-OMat-S v1.0.0, 2 runs (97 to 98 atoms): 313 to 381 s each on 8 vCPUs (AMD EPYC, Intel Xeon).", "r²SCAN+rVV10 points of a first look at a cluster, in the DFT code, 11 runs (97 to 98 atoms): 10 to 11 s each on one H100.", "r²SCAN+rVV10 points of a first look at a cluster (first steps chosen on PET-MAD-S v1.6.0, corrected to them), in the DFT code, 2 runs (97 to 98 atoms): 20 to 21 s each on one H100.", "r²SCAN+rVV10 points of a first look at a cluster (first steps chosen on PET-OMat-S v1.0.0, corrected to them), in the DFT code, 3 runs (97 to 98 atoms): 17 to 21 s each on one H100.", "r²SCAN+rVV10 points that relax a cluster (first steps chosen on PET-OMat-S v1.0.0, corrected to them), in the DFT code (98 atoms): 14 s on one H100.", "r²SCAN+rVV10 points that relax a cluster, with the search for lower states (first steps chosen on PET-OMat-S v1.0.0, corrected to them), in the DFT code (98 atoms): 56 s on one H100.", "RPBE points that relax a cluster, with the search for lower states (first steps chosen on PET-OMat-S v1.0.0, corrected to them), in the DFT code (98 atoms): 33 s on one H100.", "PBEsol points that relax a cluster, with the search for lower states (first steps chosen on PET-OMat-S v1.0.0, corrected to them), in the DFT code (98 atoms): 45 s on one H100.", "r²SCAN+rVV10 single points of a cluster lifted off its slab, with the search for lower states, in the DFT code (2 atoms): 29 s on one H100.", "r²SCAN+rVV10 relaxation of a clean slab (96 atoms): 940 s on 16 vCPUs (AMD EPYC).", "test of whether clusters break a slab's bonds, on the learned potential PET-MAD-S v1.6.0 (100 atoms): 195 s on 4 vCPUs (AMD EPYC).", "test of whether clusters break a slab's bonds, on the learned potential PET-OMat-S v1.0.0 (100 atoms): 98 s on 4 vCPUs (AMD EPYC).", "drawing of a cluster's random starts, 5 runs (97 to 99 atoms): 2 to 3 s each on 4 vCPUs (AMD EPYC).", "r²SCAN+rVV10 points that relax a cluster (first steps chosen on PET-MAD-S v1.6.0, corrected to them), in the DFT code (97 atoms): 33 s on one H100.", "r²SCAN+rVV10 points that relax a cluster, with the search for lower states (first steps chosen on PET-MAD-S v1.6.0, corrected to them), in the DFT code (97 atoms): 51 s on one H100.", "RPBE relaxation of a clean slab, 2 runs (96 atoms): 62 to 275 s each on 16 vCPUs (AMD EPYC).", "RPBE points that relax a cluster, with the search for lower states (first steps chosen on PET-MAD-S v1.6.0, corrected to them), in the DFT code (97 atoms): 36 s on one H100.", "PBEsol relaxation of a clean slab, 2 runs (96 atoms): 104 to 673 s each on 16 vCPUs (Intel Xeon).", "PBEsol points that relax a cluster, with the search for lower states (first steps chosen on PET-MAD-S v1.6.0, corrected to them), in the DFT code (97 atoms): 34 s on one H100.", "r²SCAN+rVV10 single point of a clean slab, with the search for lower states, in the DFT code (96 atoms): 732 s on 16 vCPUs (AMD EPYC).", "r²SCAN+rVV10 states of a free atom in the DFT code (1 atoms): 89 s on 8 vCPUs (AMD EPYC).", "r²SCAN+rVV10 relaxation of a bulk metal in the DFT code (1 atoms): 10 s on 8 vCPUs (AMD EPYC).", "RPBE single point of a clean slab, with the search for lower states, in the DFT code (96 atoms): 512 s on 16 vCPUs (AMD EPYC).", "RPBE states of a free atom in the DFT code (1 atoms): 17 s on 8 vCPUs (AMD EPYC).", "RPBE relaxation of a bulk metal in the DFT code (1 atoms): 8 s on 8 vCPUs (AMD EPYC).", "PBEsol single point of a clean slab, with the search for lower states, in the DFT code (96 atoms): 414 s on 16 vCPUs (Intel Xeon).", "PBEsol states of a free atom in the DFT code (1 atoms): 28 s on 8 vCPUs (AMD EPYC).", "PBEsol relaxation of a bulk metal in the DFT code (1 atoms): 8 s on 8 vCPUs (AMD EPYC)."]}